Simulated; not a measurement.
{"formula": "BaB2S6", "space_group": "Cmce", "property": "lattice thermal conductivity", "of": {"temperature_K": 300}, "method": {"name": "the phonons' Boltzmann equation with three-phonon, four-phonon and isotope scattering, and wave-like tunnelling between branches, on forces from r²SCAN", "program": "The DFT code, phono3py 4.13 and FourPhonon 1.3, with our own scripts for the force constants", "known_error": "In our test of r²SCAN near 300 K on 44 crystals that are bonded in three dimensions, it lay typically 13% above single crystals' measured values and 50% above polycrystals', and one in ten was off by a factor of 2."}, "notes": ["The crystal is taken as perfectly ordered, and any mixing of its elements on one kind of site, as in a solid solution, would usually lower the conductivity, and greatly if their masses differ widely.", "The conductivity is a mean over directions, for the perfect lattice as it is at 0 K, whether or not that survives to this temperature.", "The force constants were fitted to the forces in 78 randomly displaced supercells, with Born charges found by perturbation theory with r²SCAN.", "The strongest bonds set the cubic forces' share, which says little of a loosely held atom.", "The carriers' medians are weighted by the heat that each mode carries, and that of the free path needn't be the product of the other two. These medians follow whichever modes still carry the heat, so more scattering can raise them.", "The carriers' speed along a direction is only its part that way, and the figures that name no direction are of the mean.", "Branches are counted from the lowest at each wavevector.", "The phonons' mesh has 350 wavevectors, and a listed mode's share of the heat is that of all its equivalent wavevectors together. The modes nearest Γ also stand for the longer waves that the mesh misses, so their shares, and those of the lowest frequencies, depend on the mesh.", "Tunnelling between branches is in the conductivity, and is left out of the shares of the heat and of the medians.", "An element's sites are numbered in the order in which the structure lists them.", "Wavevectors q are in the reciprocal axes of the conventional cell.", "The remaining notes are on the crystal's structure and ground state.", "The gap in r²SCAN is typically 20 to 30% too narrow, by our tests."], "values": {"conductivity_W_per_m_K": 2.0, "conductivity_by_axis_W_per_m_K": {"a": 2.8, "b": 2.4, "c": 0.79}, "isotopically_pure_conductivity_W_per_m_K": 2.0, "conductivity_in_100_nm_grains_W_per_m_K": 1.6, "conductivity_by_axis_within_one_100_nm_grain_W_per_m_K": {"a": 2.3, "b": 2.0, "c": 0.45}, "frequency_below_which_heat_is_carried_in_100_nm_grains_cm-1": {"50%": 68, "90%": 254}, "percent_of_heat_by_the_lowest_three_branches_in_100_nm_grains": 29, "lattice_thermal_diffusivity_mm2_per_s": 1.3, "isochoric_heat_capacity_MJ_per_m3_K": 1.52, "heat_carriers": {"median_free_path_nm": 13, "median_speed_km_per_s": 1.9, "median_lifetime_ps": 4.9, "percent_of_heat_capacity_that_carries_half_the_heat": 1.7}, "heat_carriers_along_the_best_direction": {"median_speed_km_per_s": 1.7, "median_lifetime_ps": 3.4, "percent_of_heat_capacity_that_carries_half_the_heat": 1.6}, "heat_carriers_along_the_worst_direction": {"median_speed_km_per_s": 1.5, "median_lifetime_ps": 22, "percent_of_heat_capacity_that_carries_half_the_heat": 0.05}, "frequency_below_which_heat_is_carried_cm-1": {"50%": 52, "90%": 224}, "percent_of_heat_by_frequency_cm-1": {"0 to 50": 49, "50 to 100": 24, "100 to 150": 9, "150 to 200": 7, "200 to 250": 3, "250 to 300": 3, "300 to 350": 4, "over 350": 2}, "percent_of_heat_by_branch": {"1": 18, "2": 12, "3": 10, "4": 9, "5": 4, "6": 10, "7 to 54": 36}, "modes_that_carry_the_most_heat": [{"branch": 1, "at": "q = (1/5, 0, 0)", "equivalent_wavevectors": 2, "frequency_cm-1": 10, "speed_km_per_s": 1.6, "lifetime_ps": 320, "percent_of_heat": 4.9}, {"branch": 2, "at": "q = (0, 0, 1/5)", "equivalent_wavevectors": 2, "frequency_cm-1": 11, "speed_km_per_s": 1.5, "lifetime_ps": 240, "percent_of_heat": 3.7}, {"branch": 4, "at": "q = (0, 1/7, 1/5)", "equivalent_wavevectors": 4, "frequency_cm-1": 37, "speed_km_per_s": 4.6, "lifetime_ps": 11, "percent_of_heat": 2.5}, {"branch": 1, "at": "q = (1/5, 1/7, 0)", "equivalent_wavevectors": 4, "frequency_cm-1": 14, "speed_km_per_s": 1.6, "lifetime_ps": 70, "percent_of_heat": 2.0}, {"branch": 1, "at": "q = (0, 0, 1/5)", "equivalent_wavevectors": 2, "frequency_cm-1": 8, "speed_km_per_s": 1.1, "lifetime_ps": 200, "percent_of_heat": 1.8}, {"branch": 6, "at": "q = (1/5, 1/7, 0)", "equivalent_wavevectors": 4, "frequency_cm-1": 53, "speed_km_per_s": 4.9, "lifetime_ps": 6.8, "percent_of_heat": 1.7}, {"branch": 1, "at": "q = (0, 1/7, 0)", "equivalent_wavevectors": 2, "frequency_cm-1": 9, "speed_km_per_s": 1.4, "lifetime_ps": 130, "percent_of_heat": 1.7}, {"branch": 2, "at": "q = (0, 1/7, 1/5)", "equivalent_wavevectors": 4, "frequency_cm-1": 28, "speed_km_per_s": 3.5, "lifetime_ps": 12, "percent_of_heat": 1.6}], "heat_capacity_weighted_anharmonic_linewidth_percent_of_frequency": 3.6, "that_linewidth_without_four_phonon_scattering_percent": 2.1, "cubic_forces_at_classical_thermal_displacements_percent_of_harmonic": 16, "four_phonon_percent_of_heat_carrying_phonons_scattering": 12, "tunnelling_percent_of_conductivity": 9}, "structure": {"cell": {"a": 10.687, "b": 7.316, "c": 9.906}, "sites": [["Ba", "4a", 0, 0, 0], ["B", "8d", 0.3857, 0, 0], ["S", "8f", 0, 0.091, 0.3649], ["S", "16g", 0.2115, 0.1872, 0.5855]], "relaxed_in": "r²SCAN", "starting_structure": "a guess, made by putting other elements into another crystal's structure, and relaxing or resizing it with learned potentials"}, "ground_state": {"method": "r²SCAN", "program": "dft", "energy_above_hull_meV_per_atom": 0, "magnetic_order": "none"}, "notes_on_the_results": {"notes": ["The conductivity would be 19% higher without four-phonon scattering, and 1% lower in the relaxation-time approximation.", "Our own correction for the longest sound waves, which phono3py's mesh samples poorly, gives 11% of the conductivity.", "The grains' walls are taken to scatter every phonon. The conductivity in grains includes 0.19 W/(m K) of tunnelling, which was calculated again with the walls' scattering added to the modes' widths. The values by axis within one grain include tunnelling.", "Tunnelling isn't calculated again for the mean values without four-phonon scattering and with one isotope of each element, but is held at 0.19 W/(m K).", "By the fitted force constants, the lowest optical mode at Γ is 26 cm⁻¹, moving the atoms mostly along b, with 54% of its kinetic energy on S (41% on S2 and 13% on S1) and 40% on Ba; and the lowest mode of the waves that double the cell, at q = (0, 0, 1/2), is 18 cm⁻¹, moving the atoms mostly along b, with 54% of its kinetic energy on S (37% on S2 and 17% on S1) and 40% on Ba. Under 40 cm⁻¹ the fit can be off by tens of cm⁻¹, and can hide a weak instability. A mode can be low because its atoms are heavy, so these shares needn't show which atom is held most loosely.", "A separate calculation of its harmonic spectrum, by frozen waves, found no imaginary mode at its own wavevectors."]}, "run_times": {"this_property": ["Drawing of randomly displaced supercells: 1 s on 4 vCPUs (AMD EPYC).", "r²SCAN single point, 82 runs: from 6 s (54 atoms, 6 k-points) to 25 s (90 atoms, 12 k-points) on 16 vCPUs (AMD EPYC), summing to 16 min.", "r²SCAN DFPT permittivity and Born charges with their ground state (18 atoms, 48 k-points, further k-points of its own for the field's response): 17 s on 16 vCPUs (AMD EPYC).", "phono3py and FourPhonon, phonon Boltzmann transport with three-phonon scattering and randomly sampled four-phonon processes, after a fit of force constants to given forces (18 atoms, 350 three-phonon q-points): 5.9 min on 16 vCPUs (AMD EPYC).", "Together these used 6.0 vCPU-hours."]}}